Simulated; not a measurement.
{"material": "Pmc2₁ AlGaN₂(010) [wurtzite (10-10)] on P2/c NiWO₄(010)", "family": "junctions of semiconductors and insulators", "design": {"substrate": "NiWO4", "film": "AlGaN2", "fit": 1}, "method": "One abrupt interface between two stoichiometric slabs in vacuum, at 0 K, with the film strained to the substrate. Indices are on the axes of each space group's standard setting. Each crystal was relaxed beforehand in r²SCAN+rVV10 in VASP. The learned potential PET-MAD ranked its faces and endings, and with D3 chose the arrangement, and but for magnetic metals and some other magnets set the film's thinning and inner displacements and each slab's far face, which DFT holds as they are. r²SCAN+rVV10 in our DFT code (PAW, 480 eV, dipole correction) relaxed up to 6 Å on each side of the interface, and the same atoms of each slab alone, for up to three pairs of endings. The values are those of the pair with the highest work of separation less the cost of its two cuts, which is the potential's less what the bare slabs gain in DFT. Band edges are those of the unstrained bulk crystals in HSE06, plus any spin–orbit shift from r²SCAN in VASP, lined up by the atoms' potentials in each slab's middle, and followed to the interface along any field there.", "check_against_measurements": {"summary": "The valence offsets were compared with published measurements on 103 pairs, whatever face was measured, and the conduction offsets on 40, many of them derived from measured gaps. They were 0.91 and 0.93 eV off (root mean square). Half of the valence offsets were within 0.38 eV, but 19 missed by over 1 eV, and the worst by 3.9 eV. Sorted afterwards, those with a face that is said to be made neutral by a partly filled plane, or with a warning of a field, did no better than predicting no change, and those with a gap of over 6 eV were about 1.2 eV off. The work and the dipole are unchecked. About a fifth of the library was added after this comparison: most of its magnets, ordered alloys and semimetals, every crystal of over 24 atoms, and those with Pr, Nd or a noble gas.", "properties": {"valence offset": {"bar": "missed, with a mean error in a change of 0.92 eV, against a bar of 0.35 and 1.76 for predicting no change", "least_change_taken_as_resolved": "0.95 eV"}, "conduction offset": {"bar": "missed, with a mean error in a change of 0.70 eV, against a bar of 0.35 and 1.42 for predicting no change", "least_change_taken_as_resolved": "0.95 eV"}}}, "warnings": ["HSE06 can miss a magnet's gap by over 1 eV. It makes those of iron(III)'s and chromium(III)'s oxides too wide, and those of manganese(II)'s compounds too narrow.", "Under this face, AlGaN₂'s ordered cell has planes with unlike shares of Ga and Al, where a random alloy's are alike. So its bare levels and the values belong to this ordering and ending, and needn't be the alloy's.", "AlGaN₂ is a small ordered cell, which stands for a crystal whose mixed atoms are usually disordered. Its gap and band edges may differ from a random one's by a few tenths of an eV.", "Nothing tests how far the two crystals would react in time, or whether this interface could be grown. Other faces, endings or oxygen contents can give very different values."], "substrate": {"formula": "NiWO4", "space_group": "P2/c", "lattice_lengths_A": [4.557, 5.634, 4.89], "face": "(010)", "cells_in_the_ending": 1, "outer_planes_before_relaxing": "Ni₂O₄, W₂ at 1.1 Å, O₄ at 1.5 Å, O₄ at 2.7 Å", "on_the_relaxed_bare_face": "each element's outermost atom lies at a depth of 0.0 Å for O, 0.4 Å for Ni and 1.1 Å for W", "hse06_gap_eV": 3.89, "r2scan_rvv10_gap_without_spin_orbit_coupling_eV": 2.11, "spin_orbit_coupling_included": false, "bare_ionisation_energy_eV": 7.55, "bare_electron_affinity_eV": 3.67}, "film": {"formula": "AlGaN2", "space_group": "Pmc2_1", "lattice_lengths_A": [3.141, 5.435, 5.088], "face": "(010)", "cells_in_the_ending": 1, "outer_planes_before_relaxing": "GaN, AlN at 0.9 Å, AlN at 2.7 Å", "on_the_relaxed_bare_face": "each element's outermost atom lies at a depth of 0.0 Å for N, 0.2 Å for Ga and 0.9 Å for Al", "note": "The lattice lengths are the unstrained crystal's, and the bare levels the strained film's.", "hse06_gap_eV": 4.39, "r2scan_rvv10_gap_without_spin_orbit_coupling_eV": 3.55, "spin_orbit_coupling_included": true, "bare_ionisation_energy_eV": 6.77, "bare_electron_affinity_eV": 2.38}, "fit": "3 cells of AlGaN₂(010) on 1 of NiWO₄(010), with [001] along [001], in 44.6 Å² and 192 atoms; the film is strained by −3.2% and −4.0% in the plane and +2.5% along its normal", "values": {"valence_offset_eV": 1.29, "conduction_offset_eV": 1.79, "work_of_separation_J_per_m2": 1.93, "shortest_distance_across_A": 1.98, "interface_dipole_eV": 0.5, "alignment": "staggered (type II), with the lower conduction edge in NiWO₄ and the higher valence edge in AlGaN₂"}, "standard_errors": {}, "definitions": {"valence_offset_eV": "The film's valence edge less the substrate's.", "conduction_offset_eV": "The film's conduction edge less the substrate's.", "work_of_separation_J_per_m2": "The energy to part the interface into two relaxed slabs, with the film still strained.", "shortest_distance_across_A": "The shortest distance between an atom of the substrate and one of the film.", "interface_dipole_eV": "How far joining raises the film's levels against the substrate's, from where a common vacuum level puts them."}, "search": ["the learned potential PET-MAD, with D3's dispersion, relaxed 32 placings, and has a work of separation of 1.71 J/m² for this one", "NiWO₄ ends, before relaxing and in one cell of its face, in Ni₂O₄, W₂ at 1.1 Å, O₄ at 1.5 Å, O₄ at 2.7 Å", "AlGaN₂ ends, before relaxing and in one cell of its face, in GaN, AlN at 0.9 Å, AlN at 2.7 Å", "AlGaN₂'s indices are on its ordered cell's axes, and its (010) is the (10-10) face of its parent wurtzite", "the potential has no spin, and was given Mg in place of Ni"], "other_endings": [], "bonding": "shortest distance across 1.98 Å (N–Ni, the film's atom first); contacts within 1.17 times their covalent radii and 0.7 Å of both atoms' shortest: N–Ni 4.5 per nm² at 1.98–2.14 Å, Ga–O 6.7 per nm² at 1.98–2.04 Å, Al–Ni 2.2 per nm² at 2.73 Å", "magnetism": ["bulk NiWO₄ is antiferromagnetic, with 1.6 µB on Ni, which came lowest from 7 collinear starts in VASP's r²SCAN before it was relaxed, by 11 meV for each magnetic atom; longer and non-collinear orders weren't tried, and the real crystal's may differ", "in our DFT code's spheres, which differ from VASP's, its magnetic atoms nearest the interface have 1.6 µB on Ni, against 1.6 µB on Ni at the bare face; inside the slab they have 1.6 µB on Ni", "NiWO₄'s cells are counted as magnetic ones, and its slab's moments needn't cancel", "NiWO₄'s edges leave out spin–orbit coupling", "with spins started as in the bulk, the joined cell has 0.0 µB, and its parts 0.0"], "moments_of_the_structures_atoms_bohr_magnetons": [-0.02, 0.02, 0.02, -0.02, 1.58, -1.58, -0.0, 0.0, -0.05, 0.05, 0.05, -0.05, 0.02, -0.02, -0.02, 0.02, 0.0, 0.0, 1.64, -1.64, 0.05, -0.05, -0.05, 0.05, -0.05, 0.05, 0.05, -0.05, 1.63, -1.63, -0.0, 0.0, -0.02, 0.02, 0.02, -0.02, 0.02, -0.02, -0.02, 0.02, -0.0, -0.0, 1.62, -1.62, 0.06, -0.06, -0.06, 0.06, -0.06, 0.06, 0.06, -0.06, 1.62, -1.62, 0.0, 0.0, -0.02, 0.02, 0.02, -0.02, 0.02, -0.02, -0.02, 0.02, -0.0, 0.0, 1.63, -1.63, 0.05, -0.05, -0.06, 0.05, -0.05, 0.06, 0.06, -0.06, 1.63, -1.63, -0.0, 0.0, -0.02, 0.02, 0.02, -0.02, 0.01, -0.03, -0.01, 0.01, -0.0, -0.0, 1.62, -1.59, 0.02, -0.03, -0.03, 0.03, 0.0, 0.0, -0.0, -0.0, 0.0, -0.0, 0.0, 0.0, -0.0, 0.0, -0.0, -0.0, 0.0, -0.0, -0.0, 0.0, 0.0, -0.0, -0.0, 0.0, -0.0, 0.0, 0.0, -0.0, 0.0, 0.0, -0.0, 0.0, -0.0, 0.0, -0.08, -0.0, 0.0, -0.0, -0.0, -0.0, -0.0, 0.0, -0.0, 0.0, 0.0, -0.0, 0.0, 0.0, -0.0, 0.0, 0.0, 0.0, 0.0, 0.0, -0.0, -0.0, -0.0, -0.0, -0.0, -0.0, -0.0, -0.0, -0.0, 0.0, -0.0, -0.0, 0.05, -0.0, 0.0, -0.0, 0.0, -0.0, -0.0, -0.0, 0.0, 0.0, -0.0, -0.0, -0.0, -0.0, 0.0, 0.0, 0.0, -0.0, 0.0, 0.0, -0.0, 0.0, -0.0, 0.0, -0.0, 0.0, -0.0, -0.0, 0.0, 0.0, -0.0, 0.0, 0.07, -0.0], "structure": {"cell_A": [[4.89, 0.0, 0.0], [-0.04, 9.114, 0.0], [0.0, 0.0, 57.6]], "symbols": "O O O O Ni Ni W W O O O O O O O O W W Ni Ni O O O O O O O O Ni Ni W W O O O O O O O O W W Ni Ni O O O O O O O O Ni Ni W W O O O O O O O O W W Ni Ni O O O O O O O O Ni Ni W W O O O O O O O O W W Ni Ni O O O O Ga N Al N N Al N Ga Ga N Al N N Al N Ga Ga N Al N N Al N Ga Ga N Al N N Al N Ga Ga N Al N N Al N Ga Ga N Al N N Al N Ga Ga N Al N N Al N Ga Ga N Al N N Al N Ga Ga N Al N N Al N Ga Ga N Al N N Al N Ga Ga N Al N N Al N Ga Ga N Al N N Al N Ga", "substrate_atoms": 96, "positions_from_the_learned_potential_A": [[4.53, 5.73, 6.98], [2.75, 7.94, 6.98], [4.55, 1.18, 6.98], [2.77, 3.38, 6.98], [1.18, 9.11, 7.48], [1.2, 4.56, 7.48], [3.64, 6.83, 8.06], [3.66, 2.28, 8.06], [2.14, 5.81, 8.59], [0.24, 7.86, 8.59], [2.16, 1.26, 8.59], [0.26, 3.3, 8.59], [2.7, 7.86, 9.77], [4.57, 5.82, 9.77], [2.72, 3.3, 9.76], [4.59, 1.26, 9.77], [1.19, 6.84, 10.24], [1.21, 2.28, 10.24], [3.63, 9.11, 11.08], [3.65, 4.55, 11.08], [0.43, 8.0, 11.35], [1.95, 5.67, 11.35], [0.45, 3.45, 11.35], [1.97, 1.11, 11.35], [4.4, 5.65, 12.77], [2.87, 8.02, 12.77], [4.42, 1.09, 12.77], [2.89, 3.46, 12.77], [1.18, 9.11, 12.97], [1.2, 4.56, 12.97], [3.64, 6.84, 13.89], [3.66, 2.28, 13.89], [2.07, 5.82, 14.29], [0.31, 7.85, 14.29], [2.09, 1.26, 14.29], [0.33, 3.29, 14.29], [2.76, 7.85, 15.52], [4.52, 5.82, 15.52], [2.78, 3.29, 15.52], [4.54, 1.26, 15.52], [1.19, 6.84, 15.92], [1.21, 2.28, 15.92], [3.67, 0.0, 16.84], [3.65, 4.56, 16.84], [0.43, 8.02, 17.04], [1.96, 5.65, 17.04], [0.45, 3.46, 17.04], [1.98, 1.09, 17.04], [4.4, 5.65, 18.4], [2.87, 8.02, 18.4], [4.42, 1.09, 18.4], [2.89, 3.46, 18.4], [1.18, 9.11, 18.6], [1.2, 4.56, 18.6], [3.64, 6.84, 19.53], [3.66, 2.28, 19.53], [2.07, 5.82, 19.93], [0.31, 7.85, 19.93], [2.09, 1.26, 19.93], [0.33, 3.29, 19.93], [2.76, 7.85, 21.15], [4.52, 5.82, 21.15], [2.78, 3.29, 21.15], [4.54, 1.26, 21.15], [1.19, 6.84, 21.55], [1.21, 2.28, 21.55], [3.67, 0.0, 22.47], [3.65, 4.56, 22.47], [0.43, 8.02, 22.68], [1.96, 5.65, 22.68], [0.45, 3.46, 22.68], [1.98, 1.09, 22.68], [4.41, 5.69, 24.12], [2.9, 8.02, 24.14], [4.4, 1.1, 24.11], [2.9, 3.45, 24.12], [1.22, 0.0, 24.3], [1.21, 4.56, 24.31], [3.65, 6.84, 25.25], [3.63, 2.25, 25.23], [2.1, 5.84, 25.65], [0.32, 7.88, 25.68], [2.07, 1.27, 25.64], [0.28, 3.3, 25.62], [2.78, 7.88, 26.92], [4.51, 5.9, 26.89], [2.74, 3.3, 26.88], [4.48, 1.28, 26.88], [1.22, 6.91, 27.25], [1.15, 2.34, 27.23], [3.69, 0.1, 28.43], [3.66, 4.61, 28.15], [0.63, 8.01, 28.55], [1.83, 5.64, 28.38], [0.44, 3.5, 28.34], [1.79, 1.16, 28.46], [4.22, 4.82, 50.38], [1.11, 4.82, 50.62], [1.6, 6.34, 49.76], [3.44, 6.34, 49.62], [1.02, 6.34, 47.92], [4.06, 6.34, 47.81], [3.52, 4.82, 46.92], [1.59, 4.82, 46.92], [4.05, 4.82, 45.07], [1.08, 4.82, 45.05], [1.61, 6.34, 44.12], [3.46, 6.33, 44.06], [1.01, 6.33, 42.34], [4.05, 6.34, 42.29], [3.53, 4.82, 41.36], [1.61, 4.82, 41.34], [4.05, 4.82, 39.5], [1.08, 4.82, 39.48], [1.61, 6.34, 38.55], [3.46, 6.33, 38.49], [1.01, 6.33, 36.77], [4.05, 6.34, 36.72], [3.53, 4.82, 35.79], [1.61, 4.82, 35.77], [4.05, 4.82, 33.9], [1.08, 4.82, 33.91], [1.6, 6.34, 32.99], [3.45, 6.34, 32.9], [0.96, 6.34, 31.2], [4.0, 6.37, 31.06], [3.56, 4.8, 30.21], [1.69, 4.85, 30.29], [4.21, 7.86, 50.38], [1.1, 7.85, 50.62], [1.63, 0.26, 49.76], [3.47, 0.26, 49.62], [1.04, 0.26, 47.92], [4.09, 0.26, 47.81], [3.51, 7.85, 46.92], [1.58, 7.86, 46.92], [4.04, 7.86, 45.07], [1.07, 7.86, 45.05], [1.63, 0.27, 44.12], [3.49, 0.26, 44.06], [1.04, 0.26, 42.34], [4.08, 0.26, 42.29], [3.51, 7.86, 41.36], [1.59, 7.86, 41.34], [4.04, 7.86, 39.5], [1.07, 7.86, 39.48], [1.63, 0.27, 38.55], [3.49, 0.26, 38.49], [1.04, 0.26, 36.77], [4.08, 0.26, 36.72], [3.51, 7.86, 35.79], [1.59, 7.86, 35.77], [4.03, 7.84, 33.93], [1.06, 7.84, 33.93], [1.64, 0.26, 33.04], [3.48, 0.26, 33.0], [1.02, 0.27, 31.29], [4.06, 0.26, 31.23], [3.43, 7.93, 30.21], [1.58, 7.89, 30.34], [4.23, 1.78, 50.38], [1.12, 1.78, 50.62], [1.62, 3.3, 49.76], [3.46, 3.3, 49.62], [1.03, 3.3, 47.92], [4.07, 3.3, 47.81], [3.53, 1.78, 46.92], [1.61, 1.78, 46.92], [4.06, 1.78, 45.07], [1.09, 1.78, 45.05], [1.62, 3.3, 44.12], [3.47, 3.3, 44.06], [1.03, 3.29, 42.34], [4.06, 3.3, 42.29], [3.54, 1.78, 41.36], [1.62, 1.78, 41.34], [4.06, 1.78, 39.5], [1.09, 1.78, 39.48], [1.62, 3.3, 38.55], [3.47, 3.3, 38.49], [1.03, 3.29, 36.77], [4.06, 3.3, 36.72], [3.54, 1.78, 35.79], [1.62, 1.78, 35.77], [4.07, 1.8, 33.93], [1.1, 1.79, 33.93], [1.64, 3.3, 32.98], [3.5, 3.3, 32.9], [1.07, 3.3, 31.18], [4.11, 3.27, 31.08], [3.64, 1.72, 30.24], [1.78, 1.74, 30.37]], "relaxed_positions_A": [[4.53, 5.73, 6.98], [2.75, 7.94, 6.98], [4.55, 1.18, 6.98], [2.77, 3.38, 6.98], [1.18, 9.11, 7.48], [1.2, 4.56, 7.48], [3.64, 6.83, 8.06], [3.66, 2.28, 8.06], [2.14, 5.81, 8.59], [0.24, 7.86, 8.59], [2.16, 1.26, 8.59], [0.26, 3.3, 8.59], [2.7, 7.86, 9.77], [4.57, 5.82, 9.77], [2.72, 3.3, 9.76], [4.59, 1.26, 9.77], [1.19, 6.84, 10.24], [1.21, 2.28, 10.24], [3.63, 9.11, 11.08], [3.65, 4.55, 11.08], [0.43, 8.0, 11.35], [1.95, 5.67, 11.35], [0.45, 3.45, 11.35], [1.97, 1.11, 11.35], [4.4, 5.65, 12.77], [2.87, 8.02, 12.77], [4.42, 1.09, 12.77], [2.89, 3.46, 12.77], [1.18, 9.11, 12.97], [1.2, 4.56, 12.97], [3.64, 6.84, 13.89], [3.66, 2.28, 13.89], [2.07, 5.82, 14.29], [0.31, 7.85, 14.29], [2.09, 1.26, 14.29], [0.33, 3.29, 14.29], [2.76, 7.85, 15.52], [4.52, 5.82, 15.52], [2.78, 3.29, 15.52], [4.54, 1.26, 15.52], [1.19, 6.84, 15.92], [1.21, 2.28, 15.92], [3.67, 0.0, 16.84], [3.65, 4.56, 16.84], [0.43, 8.02, 17.04], [1.96, 5.65, 17.04], [0.45, 3.46, 17.04], [1.98, 1.09, 17.04], [4.4, 5.65, 18.4], [2.87, 8.02, 18.4], [4.42, 1.09, 18.4], [2.89, 3.46, 18.4], [1.18, 9.11, 18.6], [1.2, 4.56, 18.6], [3.64, 6.84, 19.53], [3.66, 2.28, 19.53], [2.07, 5.82, 19.93], [0.31, 7.85, 19.93], [2.09, 1.26, 19.93], [0.33, 3.29, 19.93], [2.76, 7.85, 21.15], [4.52, 5.82, 21.15], [2.78, 3.29, 21.15], [4.54, 1.26, 21.15], [1.19, 6.84, 21.55], [1.21, 2.28, 21.55], [3.67, 0.0, 22.47], [3.65, 4.56, 22.47], [0.43, 8.02, 22.68], [1.96, 5.65, 22.68], [0.45, 3.46, 22.68], [1.98, 1.09, 22.68], [4.41, 5.67, 24.07], [2.88, 8.02, 24.1], [4.41, 1.09, 24.07], [2.89, 3.45, 24.07], [1.22, -0.0, 24.26], [1.2, 4.55, 24.25], [3.63, 6.82, 25.22], [3.62, 2.24, 25.21], [2.08, 5.83, 25.6], [0.32, 7.88, 25.64], [2.06, 1.26, 25.59], [0.3, 3.3, 25.57], [2.78, 7.87, 26.88], [4.49, 5.88, 26.85], [2.75, 3.32, 26.82], [4.47, 1.3, 26.86], [1.2, 6.93, 27.21], [1.14, 2.37, 27.19], [3.7, 0.15, 28.49], [3.65, 4.63, 28.18], [0.6, 8.02, 28.51], [1.85, 5.65, 28.33], [0.41, 3.52, 28.3], [1.83, 1.18, 28.4], [4.23, 4.82, 50.34], [1.12, 4.82, 50.58], [1.61, 6.34, 49.72], [3.45, 6.33, 49.58], [1.03, 6.34, 47.88], [4.07, 6.34, 47.77], [3.53, 4.82, 46.88], [1.6, 4.82, 46.88], [4.06, 4.82, 45.03], [1.09, 4.82, 45.01], [1.62, 6.34, 44.08], [3.47, 6.33, 44.02], [1.02, 6.33, 42.3], [4.06, 6.34, 42.25], [3.54, 4.82, 41.32], [1.62, 4.82, 41.3], [4.06, 4.82, 39.46], [1.09, 4.82, 39.44], [1.62, 6.34, 38.51], [3.47, 6.33, 38.45], [1.02, 6.33, 36.74], [4.06, 6.34, 36.68], [3.54, 4.82, 35.75], [1.62, 4.82, 35.73], [4.06, 4.82, 33.86], [1.09, 4.81, 33.87], [1.6, 6.34, 32.94], [3.45, 6.34, 32.84], [0.96, 6.34, 31.15], [4.0, 6.38, 31.01], [3.56, 4.79, 30.15], [1.67, 4.86, 30.2], [4.22, 7.86, 50.34], [1.11, 7.85, 50.58], [1.64, 0.26, 49.72], [3.48, 0.26, 49.58], [1.05, 0.26, 47.88], [4.1, 0.26, 47.77], [3.52, 7.85, 46.88], [1.59, 7.86, 46.88], [4.05, 7.86, 45.03], [1.08, 7.86, 45.01], [1.64, 0.26, 44.08], [3.5, 0.26, 44.02], [1.05, 0.26, 42.3], [4.09, 0.26, 42.25], [3.52, 7.86, 41.32], [1.6, 7.86, 41.3], [4.05, 7.86, 39.46], [1.08, 7.86, 39.44], [1.64, 0.26, 38.51], [3.5, 0.26, 38.45], [1.05, 0.26, 36.74], [4.09, 0.26, 36.68], [3.52, 7.86, 35.75], [1.6, 7.86, 35.73], [4.04, 7.83, 33.9], [1.06, 7.84, 33.89], [1.64, 0.26, 33.01], [3.48, 0.26, 32.96], [1.02, 0.27, 31.25], [4.07, 0.25, 31.2], [3.42, 7.94, 30.16], [1.57, 7.9, 30.27], [4.24, 1.78, 50.34], [1.13, 1.78, 50.58], [1.63, 3.3, 49.72], [3.47, 3.3, 49.58], [1.04, 3.3, 47.88], [4.08, 3.3, 47.77], [3.54, 1.78, 46.88], [1.62, 1.78, 46.88], [4.07, 1.78, 45.03], [1.1, 1.78, 45.01], [1.63, 3.3, 44.08], [3.48, 3.29, 44.02], [1.04, 3.29, 42.3], [4.07, 3.3, 42.25], [3.55, 1.78, 41.32], [1.63, 1.78, 41.3], [4.07, 1.78, 39.46], [1.1, 1.78, 39.44], [1.63, 3.3, 38.51], [3.48, 3.29, 38.45], [1.04, 3.29, 36.74], [4.07, 3.3, 36.68], [3.55, 1.78, 35.75], [1.63, 1.78, 35.73], [4.08, 1.8, 33.9], [1.11, 1.8, 33.88], [1.65, 3.31, 32.93], [3.51, 3.29, 32.85], [1.09, 3.3, 31.12], [4.12, 3.26, 31.03], [3.65, 1.7, 30.19], [1.78, 1.73, 30.3]], "largest_force_eV_per_A": 0.04}, "run_times": ["structure search with the learned potential PET-MAD and D3 (192 atoms): 310 s on 16 vCPUs (AMD EPYC).", "r²SCAN+rVV10 potentials and edges of a bulk crystal in our DFT code, 2 runs (8 to 24 atoms): 5 to 18 s each on 16 vCPUs (AMD EPYC).", "HSE06 band edges of a bulk crystal in our DFT code (24 atoms): 15 s on 60 vCPUs (AMD EPYC).", "HSE06 band edges of a bulk crystal in our DFT code (8 atoms): 7 s on 16 vCPUs (AMD EPYC).", "r²SCAN+rVV10 relaxation of a slab in our DFT code, 3 runs (96 to 192 atoms): 34 to 890 s each on 16 vCPUs (AMD EPYC).", "r²SCAN+rVV10 single point of a slab in our DFT code, 3 runs (96 to 192 atoms): 32 to 228 s each on 16 vCPUs (AMD EPYC, Intel Xeon)."]}